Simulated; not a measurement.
{"material": "R-3c AlF₃(11-20) on P2₁/c HfO₂(10-1)", "family": "junctions of semiconductors and insulators", "design": {"substrate": "HfO2", "film": "AlF3", "fit": 1}, "method": "One abrupt interface between two stoichiometric slabs in vacuum, at 0 K, with the film strained to the substrate. Indices are on the axes of each space group's standard setting. Each crystal was relaxed beforehand in r²SCAN+rVV10 in VASP. The learned potential PET-MAD ranked its faces and endings, and with D3 chose the arrangement, and but for magnetic metals and some other magnets set the film's thinning and inner displacements and each slab's far face, which DFT holds as they are. r²SCAN+rVV10 in our DFT code (PAW, 480 eV, dipole correction) relaxed up to 6 Å on each side of the interface, and the same atoms of each slab alone, for up to three pairs of endings. The values are those of the pair with the highest work of separation less the cost of its two cuts, which is the potential's less what the bare slabs gain in DFT. Band edges are those of the unstrained bulk crystals in HSE06, plus any spin–orbit shift from r²SCAN in VASP, lined up by the atoms' potentials in each slab's middle, and followed to the interface along any field there.", "check_against_measurements": {"summary": "The valence offsets were compared with published measurements on 103 pairs, whatever face was measured, and the conduction offsets on 40, many of them derived from measured gaps. They were 0.91 and 0.93 eV off (root mean square). Half of the valence offsets were within 0.38 eV, but 19 missed by over 1 eV, and the worst by 3.9 eV. Sorted afterwards, those with a face that is said to be made neutral by a partly filled plane, or with a warning of a field, did no better than predicting no change, and those with a gap of over 6 eV were about 1.2 eV off. The work and the dipole are unchecked. About a fifth of the library was added after this comparison: most of its magnets, ordered alloys and semimetals, every crystal of over 24 atoms, and those with Pr, Nd or a noble gas.", "properties": {"valence offset": {"bar": "missed, with a mean error in a change of 0.92 eV, against a bar of 0.35 and 1.76 for predicting no change", "least_change_taken_as_resolved": "0.95 eV"}, "conduction offset": {"bar": "missed, with a mean error in a change of 0.70 eV, against a bar of 0.35 and 1.42 for predicting no change", "least_change_taken_as_resolved": "0.95 eV"}}}, "known_limit": "Our DFT code often warns that a k-mesh, which is shifted off Γ, lacks the crystal's symmetry. For 107 bulk crystals with that warning, the HSE06 gaps were within 0.1 eV of VASP's. Its effect on the slabs is untested.", "warnings": ["Nothing tests how far the two crystals would react in time, or whether this interface could be grown. Other faces, endings or oxygen contents can give very different values."], "caution": "Some of these results are doubtful; see the notes after them.", "substrate": {"formula": "HfO2", "space_group": "P2_1/c", "lattice_lengths_A": [5.093, 5.17, 5.267], "face": "(10-1)", "cells_in_the_ending": 1, "outer_planes_before_relaxing": "O, HfO at 0.7 Å, HfO at 1.1 Å, O₂ at 1.9 Å (the cut goes through a plane of O₂, and leaves it partly filled, with O)", "on_the_relaxed_bare_face": "each element's outermost atom lies at a depth of 0.0 Å for O and 1.0 Å for Hf", "hse06_gap_eV": 5.67, "r2scan_rvv10_gap_without_spin_orbit_coupling_eV": 4.57, "spin_orbit_coupling_included": true, "bare_ionisation_energy_eV": 7.58, "bare_electron_affinity_eV": 1.92}, "film": {"formula": "AlF3", "space_group": "R-3c", "lattice_lengths_A": [4.795, 4.795, 12.48], "face": "(11-20)", "cells_in_the_ending": 1, "outer_planes_before_relaxing": "F₂, F at 0.5 Å, Al₂ at 1.0 Å, F at 1.4 Å", "on_the_relaxed_bare_face": "each element's outermost atom lies at a depth of 0.0 Å for F and 1.3 Å for Al", "note": "The lattice lengths are the unstrained crystal's, and the bare levels the strained film's.", "hse06_gap_eV": 10.75, "r2scan_rvv10_gap_without_spin_orbit_coupling_eV": 9.22, "spin_orbit_coupling_included": false, "bare_ionisation_energy_eV": 13.92, "bare_electron_affinity_eV": 3.18}, "fit": "1 cell of AlF₃(11-20) on 1 of HfO₂(10-1), with [1-10-1] along [010], in 34.6 Å² and 124 atoms; the film is strained by +4.7% and −4.2% in the plane and −1.0% along its normal", "values": {"valence_offset_eV": -4.31, "conduction_offset_eV": 0.77, "work_of_separation_J_per_m2": 1.74, "shortest_distance_across_A": 1.78, "interface_dipole_eV": 2.03, "alignment": "straddling (type I), with the lower conduction edge in HfO₂ and the higher valence edge in HfO₂"}, "standard_errors": {}, "definitions": {"valence_offset_eV": "The film's valence edge less the substrate's.", "conduction_offset_eV": "The film's conduction edge less the substrate's.", "work_of_separation_J_per_m2": "The energy to part the interface into two relaxed slabs, with the film still strained.", "shortest_distance_across_A": "The shortest distance between an atom of the substrate and one of the film.", "interface_dipole_eV": "How far joining raises the film's levels against the substrate's, from where a common vacuum level puts them."}, "search": ["the learned potential PET-MAD, with D3's dispersion, relaxed 32 placings, and has a work of separation of 1.76 J/m² for this one", "HfO₂ ends, before relaxing and in one cell of its face, in O, HfO at 0.7 Å, HfO at 1.1 Å, O₂ at 1.9 Å (the cut goes through a plane of O₂, and leaves it partly filled, with O)", "AlF₃ ends, before relaxing and in one cell of its face, in F₂, F at 0.5 Å, Al₂ at 1.0 Å, F at 1.4 Å"], "other_endings": [], "bonding": "shortest distance across 1.78 Å (Al–O, the film's atom first); contacts within 1.17 times their covalent radii and 0.7 Å of both atoms' shortest: Al–O 2.9 per nm² at 1.78 Å, F–Hf 5.8 per nm² at 2.10–2.24 Å", "structure": {"cell_A": [[5.17, 0.0, 0.0], [0.0, 6.701, 0.0], [0.0, 0.0, 53.76]], "symbols": "O Hf O O Hf O O Hf O O Hf O O Hf O O Hf O O Hf O O Hf O O Hf O O Hf O O Hf O O Hf O O Hf O O Hf O O Hf O O Hf O O Hf O O Hf O O Hf O O Hf O F F F Al Al F F F F F F Al Al F F F F F F Al Al F F F F F F Al Al F F F F F F Al Al F F F F F F Al Al F F F F F F Al Al F F F F F F Al Al F F F", "substrate_atoms": 60, "positions_from_the_learned_potential_A": [[4.76, 5.87, 7.17], [5.0, 0.94, 8.11], [3.95, 2.89, 8.08], [1.23, 2.55, 8.29], [0.09, 4.4, 8.48], [0.97, 6.37, 9.13], [3.5, 0.72, 9.34], [2.74, 2.69, 9.78], [3.85, 4.68, 9.98], [1.33, 4.21, 10.32], [2.38, 6.15, 10.53], [1.71, 1.39, 11.06], [4.29, 2.51, 11.25], [4.95, 4.4, 11.89], [3.93, 6.39, 12.05], [1.25, 5.92, 12.31], [0.21, 1.22, 12.42], [0.85, 3.14, 13.09], [3.43, 4.24, 13.25], [2.8, 6.17, 13.88], [3.84, 1.45, 14.02], [1.33, 0.97, 14.29], [2.37, 2.94, 14.43], [1.74, 4.88, 15.06], [4.32, 5.98, 15.22], [4.96, 1.21, 15.86], [3.92, 3.19, 16.0], [1.25, 2.71, 16.26], [0.21, 4.68, 16.4], [0.85, 6.62, 17.03], [3.43, 1.02, 17.2], [2.8, 2.96, 17.83], [3.84, 4.93, 17.97], [1.33, 4.45, 18.23], [2.37, 6.43, 18.37], [1.74, 1.66, 19.01], [4.32, 2.76, 19.17], [4.96, 4.7, 19.81], [3.92, 6.67, 19.95], [1.25, 6.19, 20.21], [0.21, 1.47, 20.35], [0.85, 3.4, 20.98], [3.43, 4.5, 21.15], [2.8, 6.42, 21.8], [3.84, 1.72, 21.93], [1.33, 1.24, 22.18], [2.36, 3.22, 22.34], [1.71, 5.13, 22.95], [4.29, 6.26, 23.17], [4.96, 1.48, 23.74], [3.94, 3.43, 23.92], [1.3, 2.95, 24.22], [0.2, 4.94, 24.4], [0.92, 0.2, 24.88], [3.53, 1.3, 25.2], [2.8, 3.28, 25.77], [3.82, 5.18, 25.85], [1.38, 4.72, 26.08], [2.39, 6.66, 26.15], [1.82, 1.92, 27.02], [3.95, 4.83, 46.59], [2.34, 2.63, 46.57], [3.17, 0.38, 45.77], [3.09, 2.08, 45.2], [3.25, 5.39, 45.21], [3.17, 3.73, 44.46], [1.7, 5.72, 44.35], [4.64, 1.74, 44.35], [1.95, 1.64, 43.93], [4.39, 5.83, 43.95], [0.58, 3.73, 43.45], [0.62, 5.4, 42.91], [0.55, 2.06, 42.91], [0.58, 0.38, 42.34], [4.27, 2.42, 41.92], [2.06, 5.04, 41.91], [4.63, 5.03, 41.56], [1.7, 2.43, 41.55], [3.17, 0.38, 41.1], [3.17, 2.06, 40.54], [3.17, 5.41, 40.54], [3.17, 3.73, 39.97], [1.7, 5.78, 39.53], [4.64, 1.68, 39.53], [2.05, 1.68, 39.17], [4.28, 5.79, 39.17], [0.58, 3.73, 38.72], [0.58, 5.41, 38.16], [0.58, 2.06, 38.16], [0.58, 0.38, 37.6], [4.28, 2.43, 37.16], [2.05, 5.03, 37.16], [4.64, 5.03, 36.79], [1.7, 2.44, 36.79], [3.17, 0.38, 36.35], [3.17, 2.06, 35.79], [3.17, 5.41, 35.79], [3.17, 3.73, 35.22], [1.7, 5.78, 34.78], [4.64, 1.68, 34.78], [2.05, 1.68, 34.42], [4.28, 5.79, 34.42], [0.58, 3.73, 33.97], [0.58, 5.41, 33.41], [0.58, 2.06, 33.41], [0.58, 0.37, 32.83], [4.35, 2.43, 32.26], [2.14, 5.04, 32.53], [4.66, 5.0, 32.04], [1.75, 2.4, 32.06], [3.29, 0.42, 31.47], [3.12, 2.09, 30.9], [3.18, 5.4, 31.13], [3.01, 3.79, 30.45], [1.54, 5.83, 30.39], [4.48, 1.95, 29.69], [1.84, 1.71, 29.62], [4.29, 5.66, 29.69], [0.8, 3.92, 28.75], [0.7, 5.65, 28.89], [0.56, 2.15, 28.27], [0.08, 0.33, 27.97], [4.4, 2.8, 27.23], [2.27, 6.02, 28.14]], "relaxed_positions_A": [[4.76, 5.87, 7.17], [5.0, 0.94, 8.11], [3.95, 2.89, 8.08], [1.23, 2.55, 8.29], [0.09, 4.4, 8.48], [0.97, 6.37, 9.13], [3.5, 0.72, 9.34], [2.74, 2.69, 9.78], [3.85, 4.68, 9.98], [1.33, 4.21, 10.32], [2.38, 6.15, 10.53], [1.71, 1.39, 11.06], [4.29, 2.51, 11.25], [4.95, 4.4, 11.89], [3.93, 6.39, 12.05], [1.25, 5.92, 12.31], [0.21, 1.22, 12.42], [0.85, 3.14, 13.09], [3.43, 4.24, 13.25], [2.8, 6.17, 13.88], [3.84, 1.45, 14.02], [1.33, 0.97, 14.29], [2.37, 2.94, 14.43], [1.74, 4.88, 15.06], [4.32, 5.98, 15.22], [4.96, 1.21, 15.86], [3.92, 3.19, 16.0], [1.25, 2.71, 16.26], [0.21, 4.68, 16.4], [0.85, 6.62, 17.03], [3.43, 1.02, 17.2], [2.8, 2.96, 17.83], [3.84, 4.93, 17.97], [1.33, 4.45, 18.23], [2.37, 6.43, 18.37], [1.74, 1.66, 19.01], [4.32, 2.76, 19.17], [4.96, 4.7, 19.81], [3.92, 6.67, 19.95], [1.25, 6.19, 20.21], [0.21, 1.47, 20.35], [0.85, 3.4, 20.98], [3.43, 4.5, 21.15], [2.8, 6.43, 21.8], [3.84, 1.72, 21.92], [1.33, 1.24, 22.19], [2.36, 3.23, 22.33], [1.72, 5.14, 22.96], [4.3, 6.26, 23.16], [4.96, 1.49, 23.73], [3.94, 3.43, 23.91], [1.3, 2.96, 24.21], [0.19, 4.94, 24.39], [0.91, 0.21, 24.88], [3.52, 1.3, 25.18], [2.79, 3.29, 25.75], [3.81, 5.18, 25.83], [1.36, 4.73, 26.09], [2.39, 6.67, 26.13], [1.82, 1.93, 27.01], [3.96, 4.83, 46.56], [2.35, 2.63, 46.54], [3.17, 0.38, 45.74], [3.09, 2.08, 45.17], [3.25, 5.39, 45.18], [3.18, 3.74, 44.43], [1.71, 5.73, 44.32], [4.64, 1.74, 44.32], [1.96, 1.64, 43.9], [4.4, 5.83, 43.92], [0.59, 3.73, 43.42], [0.62, 5.41, 42.88], [0.55, 2.06, 42.88], [0.59, 0.38, 42.31], [4.27, 2.43, 41.89], [2.07, 5.04, 41.88], [4.63, 5.03, 41.53], [1.71, 2.43, 41.52], [3.17, 0.38, 41.07], [3.17, 2.06, 40.51], [3.17, 5.41, 40.51], [3.18, 3.73, 39.94], [1.7, 5.79, 39.5], [4.64, 1.68, 39.5], [2.06, 1.68, 39.14], [4.29, 5.79, 39.14], [0.59, 3.73, 38.69], [0.59, 5.41, 38.13], [0.59, 2.06, 38.13], [0.59, 0.38, 37.57], [4.29, 2.44, 37.13], [2.06, 5.03, 37.13], [4.64, 5.03, 36.76], [1.7, 2.44, 36.76], [3.17, 0.38, 36.32], [3.17, 2.06, 35.76], [3.17, 5.41, 35.76], [3.18, 3.73, 35.19], [1.7, 5.79, 34.75], [4.64, 1.68, 34.75], [2.06, 1.68, 34.39], [4.29, 5.79, 34.39], [0.59, 3.73, 33.94], [0.59, 5.41, 33.38], [0.59, 2.06, 33.38], [0.59, 0.38, 32.82], [4.36, 2.42, 32.24], [2.14, 5.05, 32.5], [4.67, 5.0, 32.02], [1.76, 2.4, 32.04], [3.29, 0.42, 31.45], [3.13, 2.09, 30.87], [3.18, 5.41, 31.09], [3.02, 3.79, 30.44], [1.55, 5.83, 30.35], [4.49, 1.94, 29.67], [1.85, 1.7, 29.61], [4.3, 5.66, 29.67], [0.8, 3.91, 28.75], [0.71, 5.63, 28.85], [0.56, 2.15, 28.25], [0.09, 0.32, 27.96], [4.4, 2.79, 27.22], [2.28, 6.01, 28.13]], "largest_force_eV_per_A": 0.018}, "notes_on_the_results": {"warnings": ["HfO₂'s bare levels, and so the dipole, are those of its partly filled plane, and may be far from a real surface's. So may the line-up, where the crystals hardly bond."]}, "run_times": ["structure search with the learned potential PET-MAD and D3 (124 atoms): 365 s on 16 vCPUs (AMD EPYC).", "r²SCAN+rVV10 potentials and edges of a bulk crystal in our DFT code, 2 runs (8 to 12 atoms): 9 to 13 s each on 16 vCPUs (AMD EPYC).", "HSE06 band edges of a bulk crystal in our DFT code, 2 runs (8 to 12 atoms): 9 to 10 s each on 16 vCPUs (AMD EPYC, Intel Xeon).", "r²SCAN+rVV10 relaxation of a slab in our DFT code, 3 runs (60 to 124 atoms): 68 to 497 s each on 16 vCPUs (AMD EPYC).", "r²SCAN+rVV10 single point of a slab in our DFT code, 3 runs (60 to 124 atoms): 19 to 156 s each on 16 vCPUs (AMD EPYC, Intel Xeon)."]}